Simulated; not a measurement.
{"material": "P6/mmm NbB₂(0001) on P-3m1 SrZn₂P₂(0001)", "family": "metals on semiconductors and insulators", "design": {"substrate": "SrZn2P2", "film": "NbB2", "fit": 1}, "method": "One abrupt interface between two stoichiometric slabs in vacuum, at 0 K, with the film strained to the substrate. Indices are on the axes of each space group's standard setting. Each crystal was relaxed beforehand in r²SCAN+rVV10 in VASP. The learned potential PET-MAD ranked its faces and endings, and with D3 chose the arrangement, and but for magnetic metals and some other magnets set the film's thinning and inner displacements and each slab's far face, which DFT holds as they are. r²SCAN+rVV10 in our DFT code (PAW, 480 eV, dipole correction) relaxed up to 6 Å on each side of the interface, and the same atoms of each slab alone, for up to three pairs of endings. The values are those of the pair with the highest work of separation less the cost of its two cuts, which is the potential's less what the bare slabs gain in DFT. Band edges are those of the unstrained bulk crystals in HSE06, plus any spin–orbit shift from r²SCAN in VASP, lined up by the atoms' potentials in each slab's middle, and followed to the interface along any field there.", "check_against_measurements": {"summary": "The barriers were compared with published measurements on 249 pairs, whatever face was measured and with a pair's two barriers related by its measured gap, and were 0.45 eV off for electrons and 0.53 for holes (root mean square), with the largest misses on wide gaps. Their differences between two substrates under one metal beat predicting none, though for electrons only narrowly without the gaps of over 5 eV, but those between two metals on one substrate didn't: they were 0.44 eV off against 0.38, though 70% of those measured at 0.2 eV or more had the right sign. The works were compared with those of 62 pairs, mostly from liquid drops on ceramics or glass and then raised by 28% (the median by which the solid metals' calculated surface energies exceed their liquids' measured surface tensions), and were 0.76 J/m² too high on average, most of all on nitrides, SiC and diamond, and their differences were worse than predicting none (1.04 against 0.54 J/m²). The dipole is unchecked. Where two metals' barriers were calculated to differ by 0.65 eV or more, the measured difference was typically a third of that, so a ranking of metals is the calculation's, and may not hold in real contacts. The 25 electron barriers that were calculated at 0.6 eV or less, with 1.5 eV or more for holes, were 0.5 eV too low on average. About a fifth of the library was added after this comparison: most of its magnets, ordered alloys and semimetals, every crystal of over 24 atoms, and those with Pr, Nd or a noble gas. Eleven electron barriers with those metals, seven of them Cr's, were then 0.77 eV off, or 0.43 without Cr on BN, which was 2.2 eV too low. Three more were stopped unfinished.", "properties": {"electron barrier": {"bar": "missed, with an error in a change of substrate of 0.63 eV, against a bar of 0.40 and 1.31 for predicting no change", "least_change_taken_as_resolved": "0.65 eV"}, "hole barrier": {"bar": "missed, with an error in a change of substrate of 0.80 eV, against a bar of 0.40 and 1.71 for predicting no change", "least_change_taken_as_resolved": "0.8 eV"}}, "failed": {"a barrier's change between two metals on one substrate": "an error of 0.44 eV, against a bar of 0.40 and 0.38 for predicting no change", "work of separation": "an error in a change of 1.04 J/m², against a bar of 0.45 and 0.54 for predicting no change"}}, "known_limit": "Against measurements of liquid metals on crystals with a gap, this method's works of separation did worse than predicting no change. They are those of ideal, clean faces, and can be many times the measured ones, above all on diamond, SiC and nitrides.", "warnings": ["Nothing tests how far the two crystals would react in time, or whether this interface could be grown. Other faces, endings or oxygen contents can give very different values."], "substrate": {"formula": "SrZn2P2", "space_group": "P-3m1", "lattice_lengths_A": [4.068, 4.068, 7.079], "face": "(0001)", "cells_in_the_ending": 1, "outer_planes_before_relaxing": "Zn, P at 0.7 Å, Sr at 2.6 Å", "on_the_relaxed_bare_face": "each element's outermost atom lies at a depth of 0.0 Å for Zn, 0.3 Å for P and 2.4 Å for Sr", "hse06_gap_eV": 1.45, "r2scan_rvv10_gap_without_spin_orbit_coupling_eV": 1.05, "spin_orbit_coupling_included": true, "bare_ionisation_energy_eV": 5.01, "bare_electron_affinity_eV": 3.56}, "film": {"formula": "NbB2", "space_group": "P6/mmm", "lattice_lengths_A": [3.098, 3.098, 3.32], "face": "(0001)", "cells_in_the_ending": 1, "outer_planes_before_relaxing": "Nb, B₂ at 1.7 Å", "on_the_relaxed_bare_face": "each element's outermost atom lies at a depth of 0.0 Å for Nb and 1.5 Å for B", "note": "The lattice lengths are the unstrained crystal's, and the bare levels the strained film's.", "bare_work_function_eV": 4.63}, "fit": "7 cells of NbB₂(0001) on 4 of SrZn₂P₂(0001), with [1-540] along [11-20], in 57.3 Å² and 164 atoms; the film is strained by −0.8% and −0.8% in the plane and +0.8% along its normal", "values": {"electron_barrier_eV": 0.55, "hole_barrier_eV": 0.9, "work_of_separation_J_per_m2": 2.78, "shortest_distance_across_A": 2.57, "interface_dipole_eV": 0.52}, "standard_errors": {}, "definitions": {"electron_barrier_eV": "The substrate's conduction edge less the Fermi level.", "hole_barrier_eV": "The Fermi level less the substrate's valence edge.", "work_of_separation_J_per_m2": "The energy to part the interface into two relaxed slabs, with the film still strained.", "shortest_distance_across_A": "The shortest distance between an atom of the substrate and one of the film.", "interface_dipole_eV": "How far joining raises the film's levels against the substrate's, from where a common vacuum level puts them."}, "search": ["the learned potential PET-MAD, with D3's dispersion, relaxed 32 placings of 2 pairs of endings, and has a work of separation of 2.88 J/m² for this one", "SrZn₂P₂ ends, before relaxing and in one cell of its face, in Zn, P at 0.7 Å, Sr at 2.6 Å", "NbB₂ ends, before relaxing and in one cell of its face, in Nb, B₂ at 1.7 Å"], "other_endings": [], "bonding": "shortest distance across 2.57 Å (Nb–Zn, the film's atom first); contacts within 1.17 times their covalent radii and 0.7 Å of both atoms' shortest: Nb–Zn 20.9 per nm² at 2.57–2.93 Å, Nb–P 12.2 per nm² at 2.68–2.92 Å", "structure": {"cell_A": [[8.136, 0.0, 0.0], [-4.068, 7.046, 0.0], [0.0, 0.0, 53.76]], "symbols": "Zn P Sr P Zn Zn P Sr P Zn Zn P Sr P Zn Zn P Sr P Zn Zn P Sr P Zn Zn P Sr P Zn Zn P Sr P Zn Zn P Sr P Zn Zn P Sr P Zn Zn P Sr P Zn Zn P Sr P Zn Zn P Sr P Zn Zn P Sr P Zn Zn P Sr P Zn Zn P Sr P Zn Zn P Sr P Zn B B Nb B B Nb B B Nb B B Nb B B Nb B B Nb B B Nb B B Nb B B Nb B B Nb B B Nb B B Nb B B Nb B B Nb B B Nb B B Nb B B Nb B B Nb B B Nb B B Nb B B Nb B B Nb B B Nb B B Nb B B Nb B B Nb B B Nb B B Nb", "substrate_atoms": 80, "positions_from_the_learned_potential_A": [[2.03, 1.18, 7.02], [-0.0, 2.35, 7.37], [8.13, 0.0, 9.43], [2.03, 1.17, 11.37], [-0.0, 2.35, 12.03], [2.03, 1.17, 13.87], [-0.0, 2.35, 14.54], [0.0, 0.0, 16.49], [2.03, 1.17, 18.44], [-0.0, 2.35, 19.11], [2.03, 1.17, 20.95], [-0.0, 2.35, 21.62], [0.0, 0.0, 23.57], [2.03, 1.17, 25.52], [-0.0, 2.35, 26.19], [2.03, 1.17, 28.03], [0.01, 2.36, 28.72], [-3.99, 7.02, 30.56], [1.91, 1.18, 33.0], [-0.45, 2.47, 33.1], [-0.0, 4.7, 7.02], [-2.04, 5.87, 7.37], [6.1, 3.52, 9.43], [-0.0, 4.7, 11.37], [-2.03, 5.87, 12.03], [-0.0, 4.7, 13.87], [-2.03, 5.87, 14.54], [-2.03, 3.52, 16.49], [-0.0, 4.7, 18.44], [-2.03, 5.87, 19.11], [-0.0, 4.7, 20.95], [-2.03, 5.87, 21.62], [-2.03, 3.52, 23.57], [-0.0, 4.7, 25.52], [-2.03, 5.87, 26.19], [-0.0, 4.7, 28.03], [-2.03, 5.87, 28.65], [-2.05, 3.6, 30.56], [0.07, 4.79, 33.0], [-2.04, 5.86, 33.02], [6.1, 1.18, 7.02], [4.06, 2.35, 7.37], [4.07, 0.0, 9.43], [6.1, 1.17, 11.37], [4.07, 2.35, 12.03], [6.1, 1.17, 13.87], [4.07, 2.35, 14.54], [4.07, 0.0, 16.49], [6.1, 1.17, 18.44], [4.07, 2.35, 19.11], [6.1, 1.17, 20.95], [4.07, 2.35, 21.62], [4.07, 0.0, 23.57], [6.1, 1.17, 25.52], [4.07, 2.35, 26.19], [6.1, 1.17, 28.03], [4.05, 2.35, 28.73], [-0.06, 6.99, 30.56], [6.1, 1.17, 32.12], [4.18, 1.89, 33.1], [4.07, 4.7, 7.02], [2.03, 5.87, 7.37], [2.03, 3.52, 9.43], [4.07, 4.7, 11.37], [2.03, 5.87, 12.03], [4.07, 4.7, 13.87], [2.03, 5.87, 14.54], [2.03, 3.52, 16.49], [4.07, 4.7, 18.44], [2.03, 5.87, 19.11], [4.07, 4.7, 20.95], [2.03, 5.87, 21.62], [2.03, 3.52, 23.57], [4.07, 4.7, 25.52], [2.03, 5.87, 26.19], [4.07, 4.7, 28.03], [2.04, 5.85, 28.72], [2.03, 3.52, 30.79], [4.12, 4.57, 33.0], [2.37, 6.19, 33.1], [-2.03, 5.86, 46.74], [1.45, 0.49, 46.74], [3.2, 0.16, 45.1], [-2.03, 5.86, 43.42], [1.45, 0.5, 43.42], [3.2, 0.16, 41.75], [-2.03, 5.87, 40.08], [1.46, 0.5, 40.08], [3.2, 0.16, 38.4], [-2.03, 5.86, 36.73], [1.45, 0.48, 36.74], [3.16, 0.21, 35.16], [-0.29, 0.83, 46.74], [-0.87, 2.51, 46.74], [0.87, 2.17, 45.1], [-0.29, 0.83, 43.42], [-0.87, 2.51, 43.42], [0.87, 2.17, 41.75], [-0.29, 0.83, 40.08], [-0.87, 2.51, 40.08], [0.87, 2.16, 38.41], [-0.3, 0.82, 36.71], [-0.87, 2.49, 36.72], [0.94, 2.15, 35.25], [3.2, 4.86, 46.74], [2.62, 6.53, 46.74], [4.36, 6.2, 45.1], [3.2, 4.86, 43.42], [2.62, 6.54, 43.42], [4.36, 6.2, 41.75], [3.2, 4.86, 40.08], [2.62, 6.54, 40.08], [4.36, 6.2, 38.4], [3.19, 4.88, 36.77], [2.6, 6.55, 36.72], [4.34, 6.15, 35.16], [5.52, 2.84, 46.74], [4.94, 4.52, 46.74], [-1.45, 4.18, 45.1], [5.52, 2.84, 43.42], [4.94, 4.52, 43.42], [-1.45, 4.19, 41.75], [5.52, 2.85, 40.08], [4.94, 4.52, 40.08], [-1.45, 4.19, 38.4], [5.53, 2.84, 36.71], [4.96, 4.53, 36.74], [-1.39, 4.2, 35.16], [0.87, 6.87, 46.74], [4.36, 1.5, 46.74], [6.1, 1.16, 45.1], [0.87, 6.87, 43.42], [4.36, 1.5, 43.42], [6.1, 1.17, 41.75], [0.87, 6.87, 40.08], [4.36, 1.5, 40.08], [6.11, 1.17, 38.4], [0.87, 6.88, 36.71], [4.38, 1.51, 36.72], [6.1, 1.17, 35.05], [0.29, 3.85, 46.74], [-0.29, 5.53, 46.74], [1.45, 5.19, 45.1], [0.29, 3.85, 43.42], [-0.29, 5.53, 43.42], [1.46, 5.19, 41.75], [0.29, 3.85, 40.08], [-0.29, 5.53, 40.08], [1.45, 5.2, 38.41], [0.28, 3.83, 36.77], [-0.3, 5.54, 36.74], [1.4, 5.15, 35.25], [2.62, 1.84, 46.74], [2.04, 3.51, 46.74], [3.78, 3.18, 45.1], [2.62, 1.84, 43.42], [2.04, 3.52, 43.42], [3.78, 3.18, 41.75], [2.62, 1.84, 40.08], [2.04, 3.52, 40.08], [3.79, 3.18, 38.41], [2.64, 1.83, 36.77], [2.04, 3.52, 36.78], [3.77, 3.25, 35.26]], "relaxed_positions_A": [[2.03, 1.18, 7.02], [-0.0, 2.35, 7.37], [8.13, 0.0, 9.43], [2.03, 1.17, 11.37], [0.0, 2.35, 12.03], [2.03, 1.17, 13.87], [0.0, 2.35, 14.54], [0.0, 0.0, 16.49], [2.03, 1.17, 18.44], [0.0, 2.35, 19.11], [2.03, 1.17, 20.95], [0.0, 2.35, 21.62], [0.0, 0.0, 23.57], [2.03, 1.17, 25.52], [0.0, 2.35, 26.19], [2.03, 1.17, 28.03], [0.02, 2.35, 28.71], [-4.02, 7.01, 30.59], [1.95, 1.16, 32.94], [-0.38, 2.44, 33.09], [-0.0, 4.7, 7.02], [-2.04, 5.87, 7.37], [6.1, 3.52, 9.43], [-0.0, 4.7, 11.37], [-2.03, 5.87, 12.03], [0.0, 4.7, 13.87], [-2.03, 5.87, 14.54], [-2.03, 3.52, 16.49], [0.0, 4.7, 18.44], [-2.03, 5.87, 19.11], [0.0, 4.7, 20.95], [-2.03, 5.87, 21.62], [-2.03, 3.52, 23.57], [0.0, 4.7, 25.52], [-2.03, 5.87, 26.19], [0.0, 4.7, 28.03], [-2.03, 5.87, 28.65], [-2.04, 3.59, 30.58], [0.04, 4.77, 32.94], [-2.05, 5.85, 32.98], [6.1, 1.18, 7.02], [4.06, 2.35, 7.37], [4.07, 0.0, 9.43], [6.1, 1.17, 11.37], [4.07, 2.35, 12.03], [6.1, 1.17, 13.87], [4.07, 2.35, 14.54], [4.07, 0.0, 16.49], [6.1, 1.17, 18.44], [4.07, 2.35, 19.11], [6.1, 1.17, 20.95], [4.07, 2.35, 21.62], [4.07, 0.0, 23.57], [6.1, 1.17, 25.52], [4.07, 2.35, 26.19], [6.1, 1.17, 28.03], [4.06, 2.36, 28.71], [-0.06, 7.02, 30.59], [6.1, 1.19, 32.18], [4.17, 1.99, 33.08], [4.07, 4.7, 7.02], [2.03, 5.87, 7.37], [2.03, 3.52, 9.43], [4.07, 4.7, 11.37], [2.03, 5.87, 12.03], [4.07, 4.7, 13.87], [2.03, 5.87, 14.54], [2.03, 3.52, 16.49], [4.07, 4.7, 18.44], [2.03, 5.87, 19.11], [4.07, 4.7, 20.95], [2.03, 5.87, 21.62], [2.03, 3.52, 23.57], [4.07, 4.7, 25.52], [2.03, 5.87, 26.19], [4.07, 4.7, 28.03], [2.03, 5.85, 28.71], [2.03, 3.52, 30.83], [4.08, 4.63, 32.96], [2.27, 6.18, 33.09], [-2.02, 5.86, 46.8], [1.47, 0.49, 46.8], [3.21, 0.16, 45.15], [-2.02, 5.86, 43.48], [1.47, 0.49, 43.47], [3.22, 0.16, 41.81], [-2.02, 5.86, 40.14], [1.47, 0.5, 40.14], [3.22, 0.16, 38.49], [-2.01, 5.86, 36.77], [1.48, 0.48, 36.78], [3.17, 0.22, 35.14], [-0.27, 0.83, 46.8], [-0.85, 2.5, 46.8], [0.89, 2.17, 45.15], [-0.27, 0.83, 43.48], [-0.85, 2.51, 43.47], [0.89, 2.17, 41.81], [-0.27, 0.83, 40.14], [-0.85, 2.51, 40.14], [0.9, 2.17, 38.49], [-0.27, 0.82, 36.76], [-0.86, 2.5, 36.76], [0.96, 2.14, 35.29], [3.21, 4.86, 46.8], [2.63, 6.53, 46.8], [4.38, 6.2, 45.15], [3.21, 4.86, 43.48], [2.63, 6.53, 43.47], [4.38, 6.2, 41.81], [3.22, 4.86, 40.14], [2.63, 6.54, 40.14], [4.37, 6.21, 38.5], [3.21, 4.89, 36.81], [2.62, 6.55, 36.76], [4.34, 6.15, 35.16], [5.54, 2.84, 46.8], [4.96, 4.52, 46.8], [-1.44, 4.18, 45.15], [5.54, 2.84, 43.48], [4.96, 4.52, 43.47], [-1.43, 4.19, 41.81], [5.54, 2.84, 40.14], [4.96, 4.52, 40.14], [-1.44, 4.19, 38.48], [5.55, 2.84, 36.76], [4.97, 4.54, 36.78], [-1.37, 4.2, 35.18], [0.89, 6.87, 46.8], [4.38, 1.5, 46.8], [6.12, 1.16, 45.15], [0.89, 6.87, 43.48], [4.38, 1.5, 43.47], [6.12, 1.17, 41.81], [0.89, 6.87, 40.14], [4.38, 1.5, 40.14], [6.12, 1.16, 38.48], [0.88, 6.87, 36.75], [4.39, 1.5, 36.76], [6.12, 1.17, 35.1], [0.31, 3.85, 46.8], [-0.27, 5.52, 46.8], [1.47, 5.19, 45.15], [0.31, 3.85, 43.48], [-0.27, 5.53, 43.47], [1.47, 5.19, 41.81], [0.31, 3.85, 40.14], [-0.27, 5.53, 40.14], [1.47, 5.2, 38.49], [0.29, 3.83, 36.82], [-0.28, 5.54, 36.78], [1.41, 5.15, 35.28], [2.63, 1.84, 46.8], [2.05, 3.51, 46.8], [3.8, 3.18, 45.15], [2.63, 1.84, 43.48], [2.05, 3.51, 43.47], [3.8, 3.18, 41.81], [2.63, 1.84, 40.14], [2.05, 3.52, 40.14], [3.8, 3.18, 38.49], [2.66, 1.82, 36.81], [2.05, 3.52, 36.82], [3.79, 3.26, 35.29]], "largest_force_eV_per_A": 0.03}, "run_times": ["structure search with the learned potential PET-MAD and D3 (164 atoms): 194 s on 16 vCPUs (AMD EPYC).", "r²SCAN+rVV10 potentials and edges of a bulk crystal in our DFT code (5 atoms): 5 s on 16 vCPUs (AMD EPYC).", "HSE06 band edges of a bulk crystal in our DFT code (5 atoms): 10 s on 16 vCPUs (Intel Xeon).", "r²SCAN+rVV10 relaxation of a slab in our DFT code, 3 runs (80 to 164 atoms): 16 to 971 s each on 16 vCPUs (AMD EPYC, Intel Xeon).", "r²SCAN+rVV10 single point of a slab in our DFT code (164 atoms): 287 s on 60 vCPUs (AMD EPYC).", "r²SCAN+rVV10 single point of a slab in our DFT code, 2 runs (80 to 84 atoms): 80 to 96 s each on 16 vCPUs (AMD EPYC, Intel Xeon)."]}